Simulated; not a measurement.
{"formula": "Ca3EuZr4O12", "space_group": "Pm", "property": "orbital make-up of the electronic states", "method": {"name": "r²SCAN, with Löwdin's projections of the states", "program": "our DFT code", "known_error": "In our tests on 61 crystals, our DFT code and VASP agreed within 0.05 eV on a centre and 1 point on a share nine times in ten, but another choice of orbitals often changes a share by 10 to 60% of itself, and typically moves a centre by 0.1 eV, or by 0.3 for an early metal's d and 0.7 for a metal's p."}, "notes": ["Our DFT code projects the states on free atoms' orbitals, made orthogonal by Löwdin's method, and our own script averages over energy, so counts and shares are approximate.", "A shell's centre is the mean energy of the middle 80% of its filled states, over all its element's atoms, and its marks are the means around their 10% and 90% points. Its count includes its share of the bonds, so a formally empty shell has one too.", "What a shell has below the lowest energy that is counted, as in the 2s bands of N, O and F, is left out, so its count can be short.", "Energies are from the valence-band top, and states are counted down to −12 eV. A shell may have gaps between its marks, so its centre is a mean and needn't be a level. Weight in a distant band can pull a mark far out, and the centre too.", "The shares of the highest filled and the lowest empty state are means over any states that are degenerate with them. Those within 0.3 eV can differ, since a flatter band nearby can outweigh that state.", "The rest of the states lies in shells that aren't named, such as most elements' outer s, or in no orbital, as between the atoms. Most metals' empty p shells aren't projected on, so their neighbours' counts and shares take in part of that weight.", "The empty d shell of Ca is projected on for the shares, and not for the counts.", "The d shells of Ca and Eu are wide enough to take in part of the neighbours' states, so their weight in the filled states can be too high.", "These states are calculated without spin–orbit coupling, which would split Eu 4f.", "The remaining notes are on the crystal's structure and ground state.", "r²SCAN can make the volume of a compound of divalent Eu 5% too small.", "r²SCAN puts europium's filled 4f states too high, so the real gap may be much wider than r²SCAN's.", "r²SCAN can choose the wrong magnetic order, or give one to a crystal that really has none."], "caution": "The crystal's structure or ground state is in some doubt; see the notes after the results.", "structure": {"cell": {"a": 5.62, "b": 8.052, "c": 5.791, "beta": 90.11}, "sites": [["Ca", "1a", 0, 0, 0], ["Ca", "1a", 0.4773, 0, 0.5069], ["Ca", "1b", 0.5039, 0.5, 0.6057], ["Eu", "1b", 0.9745, 0.5, 0.1028], ["Zr", "2c", 0.4874, 0.2474, 0.0544], ["Zr", "2c", 0.9884, 0.2483, 0.5528], ["O", "1a", 0.5964, 0, 0.0991], ["O", "1a", 0.8821, 0, 0.5916], ["O", "1b", 0.0949, 0.5, 0.529], ["O", "1b", 0.3976, 0.5, 0.0123], ["O", "2c", 0.1843, 0.1944, 0.2523], ["O", "2c", 0.2864, 0.1909, 0.7568], ["O", "2c", 0.685, 0.3058, 0.3537], ["O", "2c", 0.7836, 0.2985, 0.847]], "relaxed_in": "r²SCAN", "starting_structure": "a guess, made by putting other elements into another crystal's structure, and relaxing or resizing it with learned potentials"}, "values": {"filled_shells": {"Eu 5d": {"electrons_per_atom": 0.9, "centre_eV": -5.84, "lower_mark_eV": -7.2, "upper_mark_eV": -4.3}, "Eu 4f": {"electrons_per_atom": 6.9, "centre_eV": -0.06, "lower_mark_eV": -0.1, "upper_mark_eV": 0.0}, "Zr 4d": {"electrons_per_atom": 1.8, "centre_eV": -6.53, "lower_mark_eV": -7.4, "upper_mark_eV": -5.1}, "O 2p": {"electrons_per_atom": 5.0, "centre_eV": -5.48, "lower_mark_eV": -7.1, "upper_mark_eV": -4.3}}, "shares_within_0.3_eV_of_the_valence_band_top_percent": {"Eu 4f": 96, "Zr 4d": 2, "O 2p": 1}, "shares_within_0.3_eV_of_the_conduction_band_bottom_percent": {"Zr 4d": 84, "O 2p": 5, "Ca 3d": 4, "Eu 4f": 4, "Eu 5d": 2, "the rest": 1}, "shares_of_the_highest_filled_state_percent": {"Eu 4f": 95, "Zr 4d": 2, "O 2p": 2, "Eu 5d": 1}, "shares_of_the_lowest_empty_state_percent": {"Zr 4d": 89, "Ca 3d": 4, "O 2p": 4, "Eu 5d": 2, "Eu 4f": 1, "the rest": 1}, "other_spins_edge_below_the_valence_band_top_eV": 4.03, "other_spins_edge_above_the_conduction_band_bottom_eV": 0.08, "top_and_bottom_have_opposite_spins": true}, "ground_state": {"method": "r²SCAN", "program": "our DFT code", "energy_above_hull_meV_per_atom": 3, "magnetic_order": "ferromagnetic", "kind_of_order_is_decided_in_this_method": false}, "notes_on_the_results": {"notes": ["The remaining notes are on the crystal's structure and ground state.", "The magnetic order is undecided, since the lowest states are too close to rank with confidence."]}, "run_times": {"this_property": ["Our DFT code, r²SCAN single point with density of states, 2 runs (20 atoms, 100 k-points, 700-point k-mesh for the density of states, spin-polarised): 1.8 to 6.6 min each on 16 vCPUs.", "Of these, the runs added for the analysis of the shells (methods run: r²SCAN) used 29 vCPU-minutes.", "Of these, the runs added for the analysis of the band edges (methods run: r²SCAN) used 1.8 vCPU-hours.", "A calculation may also rest on runs that weren't added for it."]}}